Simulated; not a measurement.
{"material": "I-42d CuAlTe₂(001) on C2/c Li₃TaO₄(001)", "family": "junctions of semiconductors and insulators", "design": {"substrate": "Li3TaO4", "film": "CuAlTe2", "fit": 1}, "method": "One abrupt interface between two stoichiometric slabs in vacuum, at 0 K, with the film strained to the substrate. Indices are on the axes of each space group's standard setting. Each crystal was relaxed beforehand in r²SCAN+rVV10 in VASP. The learned potential PET-MAD ranked its faces and endings, and with D3 chose the arrangement, and but for magnetic metals and some other magnets set the film's thinning and inner displacements and each slab's far face, which DFT holds as they are. r²SCAN+rVV10 in our DFT code (PAW, 480 eV, dipole correction) relaxed up to 6 Å on each side of the interface, and the same atoms of each slab alone, for up to three pairs of endings. The values are those of the pair with the highest work of separation less the cost of its two cuts, which is the potential's less what the bare slabs gain in DFT. Band edges are those of the unstrained bulk crystals in HSE06, plus any spin–orbit shift from r²SCAN in VASP, lined up by the atoms' potentials in each slab's middle, and followed to the interface along any field there.", "check_against_measurements": {"summary": "The valence offsets were compared with published measurements on 103 pairs, whatever face was measured, and the conduction offsets on 40, many of them derived from measured gaps. They were 0.91 and 0.93 eV off (root mean square). Half of the valence offsets were within 0.38 eV, but 19 missed by over 1 eV, and the worst by 3.9 eV. Sorted afterwards, those with a face that is said to be made neutral by a partly filled plane, or with a warning of a field, did no better than predicting no change, and those with a gap of over 6 eV were about 1.2 eV off. The work and the dipole are unchecked. About a fifth of the library was added after this comparison: most of its magnets, ordered alloys and semimetals, every crystal of over 24 atoms, and those with Pr, Nd or a noble gas.", "properties": {"valence offset": {"bar": "missed, with a mean error in a change of 0.92 eV, against a bar of 0.35 and 1.76 for predicting no change", "least_change_taken_as_resolved": "0.95 eV"}, "conduction offset": {"bar": "missed, with a mean error in a change of 0.70 eV, against a bar of 0.35 and 1.42 for predicting no change", "least_change_taken_as_resolved": "0.95 eV"}}}, "known_limit": "Our DFT code often warns that a k-mesh, which is shifted off Γ, lacks the crystal's symmetry. For 107 bulk crystals with that warning, the HSE06 gaps were within 0.1 eV of VASP's. Its effect on the slabs is untested.", "warnings": ["Only those faces of Li₃TaO₄ that have small cells were tried, so it may have one of lower energy.", "Nothing tests how far the two crystals would react in time, or whether this interface could be grown. Other faces, endings or oxygen contents can give very different values."], "caution": "Some of these results are doubtful; see the notes after them.", "substrate": {"formula": "Li3TaO4", "space_group": "C2/c", "lattice_lengths_A": [8.431, 8.459, 9.246], "face": "(001)", "cells_in_the_ending": 1, "outer_planes_before_relaxing": "Li₃TaO₄, Li₃TaO₄ at 2.1 Å", "on_the_relaxed_bare_face": "each element's outermost atom lies at a depth of 0.0 Å for O, 0.2 Å for Li and 0.5 Å for Ta", "hse06_gap_eV": 6.16, "r2scan_rvv10_gap_without_spin_orbit_coupling_eV": 5.12, "spin_orbit_coupling_included": true, "bare_ionisation_energy_eV": 7.66, "bare_electron_affinity_eV": 1.5}, "film": {"formula": "CuAlTe2", "space_group": "I-42d", "lattice_lengths_A": [6.017, 6.017, 11.96], "face": "(001)", "cells_in_the_ending": 1, "outer_planes_before_relaxing": "Te, CuAl at 1.5 Å, Te₂ at 3.0 Å (the cut goes through a plane of Te₂, and leaves it partly filled, with Te)", "on_the_relaxed_bare_face": "each element's outermost atom lies at a depth of 0.0 Å for Te, 2.0 Å for Cu and 2.1 Å for Al", "note": "The lattice lengths are the unstrained crystal's, and the bare levels the strained film's.", "hse06_gap_eV": 2.11, "r2scan_rvv10_gap_without_spin_orbit_coupling_eV": 1.69, "spin_orbit_coupling_included": true, "bare_ionisation_energy_eV": 5.92, "bare_electron_affinity_eV": 3.81}, "fit": "1 cell of CuAlTe₂(001) on 1 of Li₃TaO₄(001), with [100] along [1-10], in 35.7 Å² and 108 atoms; the film is strained by −0.6% and −0.9% in the plane and +1.1% along its normal", "values": {"valence_offset_eV": 1.59, "conduction_offset_eV": -2.46, "work_of_separation_J_per_m2": 0.21, "shortest_distance_across_A": 2.89, "interface_dipole_eV": -0.16, "alignment": "straddling (type I), with the lower conduction edge in CuAlTe₂ and the higher valence edge in CuAlTe₂"}, "standard_errors": {"work_of_separation_J_per_m2": 0.01, "valence_offset_eV": 0.19, "conduction_offset_eV": 0.19, "interface_dipole_eV": 0.19, "shortest_distance_across_A": 0.21}, "definitions": {"valence_offset_eV": "The film's valence edge less the substrate's.", "conduction_offset_eV": "The film's conduction edge less the substrate's.", "work_of_separation_J_per_m2": "The energy to part the interface into two relaxed slabs, with the film still strained.", "shortest_distance_across_A": "The shortest distance between an atom of the substrate and one of the film.", "interface_dipole_eV": "How far joining raises the film's levels against the substrate's, from where a common vacuum level puts them.", "standard_errors": "Rough allowances for tied endings, a field in a slab, charge in r²SCAN's bands or a semimetal's gap on the k-mesh. They aren't statistical, and leave out the method's own error."}, "search": ["the learned potential PET-MAD, with D3's dispersion, relaxed 64 placings of 2 pairs of endings, and has a work of separation of 0.20 J/m² for this one", "Li₃TaO₄ ends, before relaxing and in one cell of its face, in Li₃TaO₄, Li₃TaO₄ at 2.1 Å", "CuAlTe₂ ends, before relaxing and in one cell of its face, in Te, CuAl at 1.5 Å, Te₂ at 3.0 Å (the cut goes through a plane of Te₂, and leaves it partly filled, with Te)"], "other_endings": ["in the same DFT with Li₃TaO₄ ending in Li₃TaO₄, Li₃TaO₄ at 2.2 Å, which ranks 0.01 J/m² behind: valence offset +1.20 eV, conduction offset −2.84 eV, dipole −0.53 eV and work of separation 0.20 J/m², with a bare ionisation energy of 7.65 eV for Li₃TaO₄ and Te–Ta nearest across (its joined cell's furthest atom, of Cu, moved 0.86 Å)", "another pair of endings ties with the first, in this ranking or in the potential's alone, so its values could have come first"], "bonding": "shortest distance across 2.89 Å (Te–O, the film's atom first); contacts within 1.17 times their covalent radii and 0.7 Å of both atoms' shortest: Te–Ta 2.8 per nm² at 3.26 Å", "structure": {"cell_A": [[5.971, 0.0, 0.0], [-0.02, 5.971, 0.0], [0.0, 0.0, 57.6]], "symbols": "O Li O Ta Li O O Li Li O O Li Ta O Li O O Li O Ta Li O O Li Li O O Li Ta O Li O O Li O Ta Li O O Li Li O O Li Ta O Li O O Li O Ta Li O O Li Li O O Li Ta O Li O O Li O Ta Li O O Li Li O O Li Ta O Li O Te Cu Al Te Te Cu Al Te Te Cu Al Te Te Cu Al Te Te Cu Al Te Te Cu Al Te Te Cu Al Te", "substrate_atoms": 80, "positions_from_the_learned_potential_A": [[0.97, 1.98, 7.03], [5.23, 0.83, 7.16], [3.63, 5.46, 6.96], [2.15, 0.55, 7.45], [5.08, 4.14, 7.26], [0.8, 5.2, 7.4], [3.64, 2.21, 7.47], [2.08, 3.59, 7.25], [0.75, 2.28, 9.29], [2.33, 0.77, 9.34], [5.16, 3.73, 9.33], [0.45, 5.23, 9.41], [3.95, 2.31, 9.37], [5.18, 0.87, 9.45], [3.83, 5.28, 9.58], [2.32, 3.64, 9.5], [3.62, 2.33, 11.37], [2.15, 0.76, 11.41], [0.79, 5.15, 11.41], [2.03, 3.72, 11.46], [5.47, 0.77, 11.46], [0.8, 2.31, 11.53], [3.64, 5.14, 11.57], [5.2, 3.74, 11.58], [3.72, 2.26, 13.42], [2.32, 3.82, 13.43], [5.16, 0.69, 13.47], [0.75, 1.99, 13.52], [3.72, 5.43, 13.53], [2.31, 0.7, 13.57], [0.73, 5.32, 13.61], [5.14, 3.84, 13.62], [3.8, 5.13, 15.49], [2.24, 3.65, 15.5], [0.67, 2.3, 15.53], [5.22, 3.53, 15.58], [2.23, 1.01, 15.58], [3.79, 2.3, 15.63], [0.64, 5.15, 15.68], [5.23, 0.73, 15.68], [3.73, 5.22, 17.54], [5.3, 3.83, 17.54], [2.18, 0.68, 17.59], [3.47, 2.25, 17.63], [0.94, 5.23, 17.64], [2.18, 3.81, 17.69], [0.83, 2.24, 17.72], [5.33, 0.67, 17.73], [0.63, 5.31, 19.6], [5.13, 3.74, 19.61], [3.78, 2.17, 19.65], [5.02, 0.75, 19.69], [2.48, 3.73, 19.7], [3.77, 5.29, 19.75], [0.66, 2.15, 19.79], [2.22, 0.76, 19.8], [0.7, 5.24, 21.67], [5.31, 0.83, 21.65], [2.16, 3.68, 21.68], [3.71, 4.98, 21.77], [0.75, 2.44, 21.76], [5.29, 3.67, 21.81], [3.72, 2.33, 21.83], [2.15, 0.86, 21.85], [0.83, 2.15, 23.71], [5.19, 0.66, 23.77], [3.61, 5.28, 23.74], [2.19, 0.53, 23.84], [5.2, 4.01, 23.81], [0.75, 5.28, 23.86], [3.7, 2.16, 23.9], [2.2, 3.73, 23.96], [0.8, 2.37, 25.82], [2.29, 0.83, 25.74], [5.18, 3.68, 25.82], [0.39, 5.29, 25.93], [3.88, 2.33, 25.8], [5.06, 0.83, 26.05], [3.69, 5.22, 25.93], [2.4, 3.57, 25.98], [2.83, 5.16, 50.64], [4.05, 4.36, 48.65], [2.14, 0.23, 48.54], [3.19, 2.28, 47.29], [0.09, 5.15, 47.26], [1.69, 3.74, 45.78], [4.7, 0.8, 45.74], [3.13, 5.24, 44.24], [0.25, 2.27, 44.24], [1.7, 0.77, 42.73], [4.68, 3.76, 42.73], [0.19, 5.3, 41.22], [3.2, 2.22, 41.21], [4.68, 0.77, 39.71], [1.69, 3.76, 39.71], [0.15, 2.26, 38.2], [3.23, 5.25, 38.19], [4.68, 3.76, 36.68], [1.7, 0.77, 36.69], [3.18, 2.32, 35.17], [0.2, 5.2, 35.17], [1.67, 3.75, 33.63], [4.72, 0.78, 33.69], [3.1, 5.35, 32.17], [0.23, 2.25, 32.1], [2.37, 1.38, 30.79], [4.12, 3.28, 30.91], [2.83, 2.84, 28.83]], "relaxed_positions_A": [[0.97, 1.98, 7.03], [5.23, 0.83, 7.16], [3.63, 5.46, 6.96], [2.15, 0.55, 7.45], [5.08, 4.14, 7.26], [0.8, 5.2, 7.4], [3.64, 2.21, 7.47], [2.08, 3.59, 7.25], [0.75, 2.28, 9.29], [2.33, 0.77, 9.34], [5.16, 3.73, 9.33], [0.45, 5.23, 9.41], [3.95, 2.31, 9.37], [5.18, 0.87, 9.45], [3.83, 5.28, 9.58], [2.32, 3.64, 9.5], [3.62, 2.33, 11.37], [2.15, 0.76, 11.41], [0.79, 5.15, 11.41], [2.03, 3.72, 11.46], [5.47, 0.77, 11.46], [0.8, 2.31, 11.53], [3.64, 5.14, 11.57], [5.2, 3.74, 11.58], [3.72, 2.26, 13.42], [2.32, 3.82, 13.43], [5.16, 0.69, 13.47], [0.75, 1.99, 13.52], [3.72, 5.43, 13.53], [2.31, 0.7, 13.57], [0.73, 5.32, 13.61], [5.14, 3.84, 13.62], [3.8, 5.13, 15.49], [2.24, 3.65, 15.5], [0.67, 2.3, 15.53], [5.22, 3.53, 15.58], [2.23, 1.01, 15.58], [3.79, 2.3, 15.63], [0.64, 5.15, 15.68], [5.23, 0.73, 15.68], [3.73, 5.22, 17.54], [5.3, 3.83, 17.54], [2.18, 0.68, 17.59], [3.47, 2.25, 17.63], [0.94, 5.23, 17.64], [2.18, 3.81, 17.69], [0.83, 2.24, 17.72], [5.33, 0.67, 17.73], [0.63, 5.31, 19.6], [5.13, 3.74, 19.61], [3.78, 2.17, 19.65], [5.02, 0.75, 19.69], [2.48, 3.73, 19.7], [3.77, 5.29, 19.75], [0.66, 2.15, 19.79], [2.22, 0.76, 19.8], [0.72, 5.24, 21.65], [5.31, 0.83, 21.66], [2.16, 3.68, 21.7], [3.71, 4.98, 21.76], [0.75, 2.44, 21.76], [5.29, 3.67, 21.81], [3.72, 2.32, 21.82], [2.15, 0.85, 21.86], [0.83, 2.15, 23.72], [5.19, 0.66, 23.73], [3.61, 5.28, 23.77], [2.18, 0.52, 23.84], [5.2, 4.0, 23.82], [0.75, 5.27, 23.89], [3.7, 2.15, 23.9], [2.2, 3.72, 23.93], [0.8, 2.35, 25.84], [2.29, 0.83, 25.75], [5.18, 3.67, 25.85], [0.4, 5.28, 25.94], [3.88, 2.31, 25.79], [5.05, 0.83, 26.09], [3.69, 5.21, 25.95], [2.4, 3.56, 26.03], [2.82, 5.19, 50.63], [4.05, 4.39, 48.64], [2.14, 0.26, 48.53], [3.18, 2.31, 47.28], [0.09, 5.18, 47.25], [1.68, 3.77, 45.77], [4.69, 0.83, 45.73], [3.12, 5.27, 44.23], [0.25, 2.3, 44.23], [1.7, 0.81, 42.72], [4.68, 3.79, 42.72], [0.18, 5.33, 41.2], [3.19, 2.25, 41.2], [4.68, 0.8, 39.7], [1.69, 3.79, 39.7], [0.15, 2.29, 38.19], [3.22, 5.29, 38.18], [4.68, 3.79, 36.67], [1.7, 0.81, 36.68], [3.18, 2.35, 35.16], [0.2, 5.24, 35.16], [1.67, 3.79, 33.62], [4.73, 0.82, 33.67], [3.11, 5.37, 32.17], [0.24, 2.29, 32.08], [2.36, 1.37, 30.76], [4.1, 3.3, 30.88], [2.78, 2.88, 28.81]], "largest_force_eV_per_A": 0.026}, "notes_on_the_results": {"warnings": ["CuAlTe₂'s bare levels, and so the dipole, are those of its partly filled plane, and may be far from a real surface's. So may the line-up, where the crystals hardly bond."]}, "run_times": ["structure search with the learned potential PET-MAD and D3 (108 atoms): 214 s on 16 vCPUs (AMD EPYC).", "r²SCAN+rVV10 potentials and edges of a bulk crystal in our DFT code, 2 runs (8 to 32 atoms): 8 to 25 s each on 16 vCPUs (AMD EPYC).", "HSE06 band edges of a bulk crystal in our DFT code (32 atoms): 13 s on 60 vCPUs (AMD EPYC).", "HSE06 band edges of a bulk crystal in our DFT code (8 atoms): 17 s on 16 vCPUs (AMD EPYC).", "r²SCAN+rVV10 relaxation of a slab in our DFT code, 5 runs (28 to 108 atoms): 43 to 592 s each on 16 vCPUs (AMD EPYC).", "r²SCAN+rVV10 single point of a slab in our DFT code, 5 runs (28 to 108 atoms): 30 to 313 s each on 16 vCPUs (AMD EPYC, Intel Xeon)."]}